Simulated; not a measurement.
{"material": "I-42d AgAlTe₂(103) on Pnma SrIn₂O₄(100)", "family": "junctions of semiconductors and insulators", "design": {"substrate": "SrIn2O4", "film": "AgAlTe2", "fit": 1}, "method": "One abrupt interface between two stoichiometric slabs in vacuum, at 0 K, with the film strained to the substrate. Indices are on the axes of each space group's standard setting. Each crystal was relaxed beforehand in r²SCAN+rVV10 in VASP. The learned potential PET-MAD ranked its faces and endings, and with D3 chose the arrangement, and but for magnetic metals and some other magnets set the film's thinning and inner displacements and each slab's far face, which DFT holds as they are. r²SCAN+rVV10 in our DFT code (PAW, 480 eV, dipole correction) relaxed up to 6 Å on each side of the interface, and the same atoms of each slab alone, for up to three pairs of endings. The values are those of the pair with the highest work of separation less the cost of its two cuts, which is the potential's less what the bare slabs gain in DFT. Band edges are those of the unstrained bulk crystals in HSE06, plus any spin–orbit shift from r²SCAN in VASP, lined up by the atoms' potentials in each slab's middle, and followed to the interface along any field there.", "check_against_measurements": {"summary": "The valence offsets were compared with published measurements on 103 pairs, whatever face was measured, and the conduction offsets on 40, many of them derived from measured gaps. They were 0.91 and 0.93 eV off (root mean square). Half of the valence offsets were within 0.38 eV, but 19 missed by over 1 eV, and the worst by 3.9 eV. Sorted afterwards, those with a face that is said to be made neutral by a partly filled plane, or with a warning of a field, did no better than predicting no change, and those with a gap of over 6 eV were about 1.2 eV off. The work and the dipole are unchecked. About a fifth of the library was added after this comparison: most of its magnets, ordered alloys and semimetals, every crystal of over 24 atoms, and those with Pr, Nd or a noble gas.", "properties": {"valence offset": {"bar": "missed, with a mean error in a change of 0.92 eV, against a bar of 0.35 and 1.76 for predicting no change", "least_change_taken_as_resolved": "0.95 eV"}, "conduction offset": {"bar": "missed, with a mean error in a change of 0.70 eV, against a bar of 0.35 and 1.42 for predicting no change", "least_change_taken_as_resolved": "0.95 eV"}}}, "known_limit": "Our DFT code often warns that a k-mesh, which is shifted off Γ, lacks the crystal's symmetry. For 107 bulk crystals with that warning, the HSE06 gaps were within 0.1 eV of VASP's. Its effect on the slabs is untested.", "warnings": ["Only those faces of SrIn₂O₄ that have small cells were tried, so it may have one of lower energy.", "Nothing tests how far the two crystals would react in time, or whether this interface could be grown. Other faces, endings or oxygen contents can give very different values."], "caution": "Some of these results are doubtful; see the notes after them.", "substrate": {"formula": "SrIn2O4", "space_group": "Pnma", "lattice_lengths_A": [9.829, 3.275, 11.516], "face": "(100)", "cells_in_the_ending": 1, "outer_planes_before_relaxing": "O, In₂O at 0.4 Å, O at 1.0 Å, O at 1.4 Å", "on_the_relaxed_bare_face": "each element's outermost atom lies at a depth of 0.0 Å for O, 0.4 Å for In and 3.5 Å for Sr", "hse06_gap_eV": 3.49, "r2scan_rvv10_gap_without_spin_orbit_coupling_eV": 2.58, "spin_orbit_coupling_included": true, "bare_ionisation_energy_eV": 7.34, "bare_electron_affinity_eV": 3.86}, "film": {"formula": "AgAlTe2", "space_group": "I-42d", "lattice_lengths_A": [6.338, 6.338, 12.03], "face": "(103)", "cells_in_the_ending": 1, "outer_planes_before_relaxing": "Te, Al at 0.5 Å, Te at 0.9 Å, Al at 1.3 Å", "on_the_relaxed_bare_face": "each element's outermost atom lies at a depth of 0.0 Å for Te, 1.3 Å for Al and 2.2 Å for Ag", "note": "The lattice lengths are the unstrained crystal's, and the bare levels the strained film's.", "hse06_gap_eV": 1.96, "r2scan_rvv10_gap_without_spin_orbit_coupling_eV": 1.71, "spin_orbit_coupling_included": true, "bare_ionisation_energy_eV": 6.05, "bare_electron_affinity_eV": 4.09}, "fit": "1 cell of AgAlTe₂(103) on 2 of SrIn₂O₄(100), with [010] along [010], in 75.4 Å² and 160 atoms; the film is strained by +3.3% and +2.4% in the plane and −2.8% along its normal", "values": {"valence_offset_eV": 2.6, "conduction_offset_eV": 1.07, "work_of_separation_J_per_m2": 1.89, "shortest_distance_across_A": 1.76, "interface_dipole_eV": 1.3, "alignment": "staggered (type II), with the lower conduction edge in SrIn₂O₄ and the higher valence edge in AgAlTe₂"}, "standard_errors": {}, "definitions": {"valence_offset_eV": "The film's valence edge less the substrate's.", "conduction_offset_eV": "The film's conduction edge less the substrate's.", "work_of_separation_J_per_m2": "The energy to part the interface into two relaxed slabs, with the film still strained.", "shortest_distance_across_A": "The shortest distance between an atom of the substrate and one of the film.", "interface_dipole_eV": "How far joining raises the film's levels against the substrate's, from where a common vacuum level puts them."}, "search": ["the learned potential PET-MAD, with D3's dispersion, relaxed 96 placings of 6 pairs of endings, and has a work of separation of 1.82 J/m² for this one", "SrIn₂O₄ ends, before relaxing and in one cell of its face, in O, In₂O at 0.4 Å, O at 1.0 Å, O at 1.4 Å", "AgAlTe₂ ends, before relaxing and in one cell of its face, in Te, Al at 0.5 Å, Te at 0.9 Å, Al at 1.3 Å"], "other_endings": ["in the same DFT with SrIn₂O₄ ending in O, Sr₂ at 0.4 Å, O at 0.8 Å, O at 1.7 Å, which ranks 0.16 J/m² behind: valence offset +2.64 eV, conduction offset +1.11 eV, dipole +3.59 eV and work of separation 1.73 J/m², with a bare ionisation energy of 5.09 eV for SrIn₂O₄ and Al–O nearest across (its joined cell's furthest atom, of Sr, moved 2.60 Å; less sure, for a field in a slab, states deep in a bare slab's gap, a rearranged joined cell and the start of a reaction or of mixing)", "in the same DFT with SrIn₂O₄ ending in O, Sr₂ at 0.4 Å, O at 0.8 Å, O at 1.7 Å and AgAlTe₂ ending in Ag, Te at 0.4 Å, Ag at 0.8 Å, Te at 1.2 Å, which ranks 0.33 J/m² behind: valence offset +2.83 eV, conduction offset +1.30 eV, dipole +3.52 eV and work of separation 1.56 J/m², with a bare ionisation energy of 5.09 eV for SrIn₂O₄, a bare ionisation energy of 5.78 eV for AgAlTe₂ and Al–O nearest across (its joined cell's furthest atom, of Al, moved 2.28 Å; less sure, for a field in a slab, states deep in a bare slab's gap, a rearranged joined cell and a rearranged bare slab)"], "bonding": "shortest distance across 1.76 Å (Al–O, the film's atom first); contacts within 1.17 times their covalent radii and 0.7 Å of both atoms' shortest: Al–O 5.3 per nm² at 1.76–1.85 Å, Te–In 6.6 per nm² at 2.71–3.16 Å", "structure": {"cell_A": [[-6.55, 0.0, 0.0], [-3.275, -11.516, 0.0], [0.0, 0.0, 51.84]], "symbols": "O Sr Sr O O In O In O O In O In O O Sr Sr O O In O In O O In O In O O Sr Sr O O In O In O O In O In O O Sr Sr O O In O In O O In O In O O Sr Sr O O In O In O O In O In O O Sr Sr O O In O In O O In O In O O Sr Sr O O In O In O O In O In O O Sr Sr O O In O In O O In O In O Ag Te Ag Te Al Te Al Te Ag Te Ag Te Al Te Al Te Ag Te Ag Te Al Te Al Te Ag Te Ag Te Al Te Al Te Ag Te Ag Te Al Te Al Te Ag Te Ag Te Al Te Al Te", "substrate_atoms": 112, "positions_from_the_learned_potential_A": [[-4.09, -3.68, 6.76], [-5.73, -2.12, 6.97], [-4.09, -7.63, 7.26], [-5.73, -9.46, 7.49], [-5.73, -6.11, 8.22], [-4.09, -4.55, 8.62], [-4.09, -0.88, 8.55], [-4.09, -10.27, 8.74], [-5.73, -3.3, 9.35], [-4.09, -8.28, 9.72], [-5.73, -1.3, 10.11], [-5.73, -10.69, 10.23], [-5.73, -6.99, 10.26], [-4.09, -5.53, 10.6], [-4.09, -1.89, 11.48], [-5.73, -4.0, 11.84], [-4.09, -9.76, 11.95], [-5.73, -7.68, 12.32], [-5.73, -11.28, 13.16], [-4.09, -1.22, 13.55], [-4.09, -4.9, 13.56], [-4.09, -7.04, 13.66], [-5.73, -2.5, 14.13], [-4.09, -9.01, 14.57], [-5.73, -4.48, 15.04], [-5.73, -6.62, 15.15], [-5.73, -10.29, 15.15], [-4.09, -0.24, 15.55], [-4.09, -3.83, 16.38], [-5.73, -1.76, 16.75], [-4.09, -7.52, 16.87], [-5.73, -9.59, 17.23], [-5.73, -6.0, 18.07], [-4.09, -4.53, 18.47], [-4.09, -0.86, 18.47], [-4.09, -10.24, 18.58], [-5.73, -3.25, 19.05], [-4.09, -8.26, 19.49], [-5.73, -1.28, 19.95], [-5.73, -10.66, 20.06], [-5.73, -6.98, 20.06], [-4.09, -5.51, 20.48], [-4.07, -1.95, 21.29], [-5.73, -4.03, 21.6], [-4.09, -9.72, 21.7], [-5.74, -7.56, 22.23], [-5.74, -11.33, 22.89], [-4.12, -1.18, 23.33], [-4.08, -4.85, 23.55], [-4.05, -7.06, 23.58], [-5.73, -2.51, 23.63], [-4.07, -9.12, 24.04], [-5.74, -4.31, 24.76], [-5.67, -6.63, 25.2], [-5.68, -10.16, 24.84], [-3.85, -0.24, 25.36], [-7.37, -3.68, 6.76], [-2.46, -2.12, 6.97], [-7.37, -7.63, 7.26], [-9.01, -9.46, 7.49], [-2.46, -6.11, 8.22], [-7.37, -4.55, 8.62], [-0.82, -0.88, 8.55], [-7.37, -10.27, 8.74], [-2.46, -3.3, 9.35], [-7.37, -8.28, 9.72], [-2.46, -1.3, 10.11], [-9.01, -10.69, 10.23], [-2.46, -6.99, 10.26], [-7.37, -5.53, 10.6], [-0.82, -1.89, 11.48], [-2.46, -4.0, 11.84], [-7.37, -9.76, 11.95], [-2.46, -7.68, 12.32], [-9.01, -11.28, 13.16], [-0.82, -1.22, 13.55], [-7.37, -4.9, 13.56], [-7.37, -7.04, 13.66], [-2.46, -2.5, 14.13], [-7.37, -9.01, 14.57], [-2.46, -4.48, 15.04], [-2.46, -6.62, 15.15], [-9.01, -10.29, 15.15], [-0.82, -0.24, 15.55], [-7.37, -3.83, 16.38], [-2.46, -1.76, 16.75], [-7.37, -7.52, 16.87], [-9.01, -9.59, 17.23], [-2.46, -6.0, 18.07], [-7.37, -4.53, 18.47], [-0.82, -0.86, 18.47], [-7.37, -10.24, 18.58], [-2.46, -3.25, 19.05], [-7.37, -8.26, 19.49], [-2.46, -1.28, 19.95], [-9.01, -10.66, 20.06], [-2.46, -6.98, 20.06], [-7.37, -5.5, 20.45], [-0.85, -1.95, 21.3], [-2.46, -4.06, 21.67], [-7.37, -9.7, 21.75], [-2.43, -7.63, 22.13], [-9.0, -11.25, 23.08], [-0.8, -1.19, 23.31], [-7.36, -4.9, 23.44], [-7.37, -7.07, 23.65], [-2.59, -2.44, 24.36], [-7.38, -9.11, 24.3], [-2.4, -4.59, 25.01], [-2.45, -6.67, 24.93], [-9.02, -10.23, 25.02], [-1.05, -0.35, 25.29], [-4.94, -3.68, 43.97], [-3.22, -5.37, 45.08], [-4.53, -7.5, 43.84], [-3.5, -9.98, 44.48], [-1.52, -0.1, 43.14], [-7.24, -2.56, 43.19], [-2.08, -4.85, 42.87], [-6.91, -6.86, 42.42], [-8.71, -9.06, 42.17], [-6.84, -11.28, 41.59], [-5.19, -2.1, 41.26], [-3.63, -4.38, 40.77], [-5.32, -6.4, 40.39], [-3.84, -8.54, 39.95], [-5.26, -10.73, 39.52], [-0.38, -1.29, 39.08], [-1.95, -3.6, 38.67], [-6.77, -5.8, 38.3], [-8.5, -8.0, 37.92], [-6.92, -10.31, 37.52], [-5.26, -0.86, 37.09], [-3.84, -3.06, 36.65], [-5.26, -5.25, 36.22], [-3.65, -7.32, 35.79], [-5.22, -9.63, 35.38], [-0.22, -0.32, 35.01], [-1.95, -2.52, 34.63], [-6.92, -4.83, 34.22], [-1.98, -6.9, 33.79], [-7.11, -9.09, 33.36], [-8.54, -11.28, 32.93], [-3.65, -1.84, 32.49], [-5.22, -4.15, 32.09], [-3.49, -6.35, 31.71], [-5.22, -8.55, 31.33], [-3.6, -10.83, 30.91], [-2.03, -1.3, 30.5], [-7.38, -3.61, 30.5], [-2.03, -5.79, 29.56], [-6.86, -7.66, 28.96], [-8.22, -10.09, 28.9], [-3.46, -0.9, 28.37], [-5.12, -2.99, 29.09], [-3.83, -5.09, 27.76], [-5.23, -7.1, 26.84], [-4.04, -9.4, 27.28], [-2.44, -1.34, 25.83], [-7.17, -3.42, 26.88]], "relaxed_positions_A": [[-4.09, -3.68, 6.76], [-5.73, -2.12, 6.97], [-4.09, -7.63, 7.26], [-5.73, -9.46, 7.49], [-5.73, -6.11, 8.22], [-4.09, -4.55, 8.62], [-4.09, -0.88, 8.55], [-4.09, -10.27, 8.74], [-5.73, -3.3, 9.35], [-4.09, -8.28, 9.72], [-5.73, -1.3, 10.11], [-5.73, -10.69, 10.23], [-5.73, -6.99, 10.26], [-4.09, -5.53, 10.6], [-4.09, -1.89, 11.48], [-5.73, -4.0, 11.84], [-4.09, -9.76, 11.95], [-5.73, -7.68, 12.32], [-5.73, -11.28, 13.16], [-4.09, -1.22, 13.55], [-4.09, -4.9, 13.56], [-4.09, -7.04, 13.66], [-5.73, -2.5, 14.13], [-4.09, -9.01, 14.57], [-5.73, -4.48, 15.04], [-5.73, -6.62, 15.15], [-5.73, -10.29, 15.15], [-4.09, -0.24, 15.55], [-4.09, -3.83, 16.38], [-5.73, -1.76, 16.75], [-4.09, -7.52, 16.87], [-5.73, -9.59, 17.23], [-5.73, -6.0, 18.07], [-4.09, -4.53, 18.47], [-4.09, -0.86, 18.47], [-4.09, -10.24, 18.58], [-5.73, -3.25, 19.05], [-4.09, -8.26, 19.49], [-5.73, -1.28, 19.95], [-5.73, -10.66, 20.06], [-5.73, -6.98, 20.06], [-4.09, -5.51, 20.46], [-4.07, -1.95, 21.27], [-5.73, -4.03, 21.61], [-4.09, -9.71, 21.71], [-5.74, -7.56, 22.22], [-5.73, -11.33, 22.87], [-4.12, -1.17, 23.32], [-4.09, -4.86, 23.53], [-4.05, -7.06, 23.59], [-5.73, -2.51, 23.62], [-4.07, -9.12, 24.04], [-5.74, -4.3, 24.76], [-5.68, -6.62, 25.19], [-5.68, -10.16, 24.85], [-3.84, -0.26, 25.34], [-7.37, -3.68, 6.76], [-2.46, -2.12, 6.97], [-7.37, -7.63, 7.26], [-9.01, -9.46, 7.49], [-2.46, -6.11, 8.22], [-7.37, -4.55, 8.62], [-0.82, -0.88, 8.55], [-7.37, -10.27, 8.74], [-2.46, -3.3, 9.35], [-7.37, -8.28, 9.72], [-2.46, -1.3, 10.11], [-9.01, -10.69, 10.23], [-2.46, -6.99, 10.26], [-7.37, -5.53, 10.6], [-0.82, -1.89, 11.48], [-2.46, -4.0, 11.84], [-7.37, -9.76, 11.95], [-2.46, -7.68, 12.32], [-9.01, -11.28, 13.16], [-0.82, -1.22, 13.55], [-7.37, -4.9, 13.56], [-7.37, -7.04, 13.66], [-2.46, -2.5, 14.13], [-7.37, -9.01, 14.57], [-2.46, -4.48, 15.04], [-2.46, -6.62, 15.15], [-9.01, -10.29, 15.15], [-0.82, -0.24, 15.55], [-7.37, -3.83, 16.38], [-2.46, -1.76, 16.75], [-7.37, -7.52, 16.87], [-9.01, -9.59, 17.23], [-2.46, -6.0, 18.07], [-7.37, -4.53, 18.47], [-0.82, -0.86, 18.47], [-7.37, -10.24, 18.58], [-2.46, -3.25, 19.05], [-7.37, -8.26, 19.49], [-2.46, -1.28, 19.95], [-9.01, -10.66, 20.06], [-2.46, -6.98, 20.06], [-7.37, -5.5, 20.44], [-0.85, -1.96, 21.28], [-2.46, -4.06, 21.69], [-7.37, -9.7, 21.77], [-2.43, -7.62, 22.13], [-9.0, -11.24, 23.06], [-0.79, -1.19, 23.3], [-7.35, -4.9, 23.44], [-7.37, -7.07, 23.66], [-2.58, -2.44, 24.31], [-7.38, -9.11, 24.29], [-2.41, -4.59, 25.02], [-2.45, -6.66, 24.93], [-9.03, -10.23, 25.02], [-1.04, -0.35, 25.27], [-4.93, -3.68, 43.98], [-3.21, -5.37, 45.09], [-4.52, -7.5, 43.85], [-3.49, -9.98, 44.49], [-1.51, -0.09, 43.15], [-7.24, -2.56, 43.2], [-2.07, -4.85, 42.88], [-6.9, -6.86, 42.43], [-8.71, -9.06, 42.18], [-6.83, -11.27, 41.6], [-5.18, -2.1, 41.27], [-3.63, -4.38, 40.78], [-5.31, -6.39, 40.4], [-3.83, -8.54, 39.96], [-5.25, -10.73, 39.53], [-0.37, -1.29, 39.09], [-1.94, -3.6, 38.69], [-6.76, -5.8, 38.31], [-8.49, -8.0, 37.93], [-6.92, -10.31, 37.53], [-5.25, -0.86, 37.1], [-3.83, -3.06, 36.66], [-5.25, -5.25, 36.23], [-3.65, -7.32, 35.8], [-5.21, -9.63, 35.39], [-0.21, -0.32, 35.02], [-1.94, -2.52, 34.64], [-6.92, -4.82, 34.23], [-1.98, -6.89, 33.8], [-7.1, -9.09, 33.37], [-8.53, -11.28, 32.94], [-3.65, -1.84, 32.5], [-5.21, -4.15, 32.1], [-3.49, -6.35, 31.72], [-5.21, -8.55, 31.34], [-3.61, -10.83, 30.92], [-2.04, -1.31, 30.48], [-7.37, -3.62, 30.5], [-2.04, -5.79, 29.56], [-6.87, -7.67, 28.96], [-8.21, -10.09, 28.96], [-3.48, -0.89, 28.36], [-5.08, -2.97, 29.15], [-3.87, -5.09, 27.77], [-5.24, -7.12, 26.83], [-4.05, -9.42, 27.29], [-2.42, -1.35, 25.8], [-7.17, -3.4, 26.88]], "largest_force_eV_per_A": 0.033}, "notes_on_the_results": {"warnings": ["The joined cell has rearranged, moving an atom of Te in AgAlTe₂ by 1.4 Å, and another search could end elsewhere."]}, "run_times": ["structure search with the learned potential PET-MAD and D3 (160 atoms): 556 s on 16 vCPUs (AMD EPYC).", "r²SCAN+rVV10 potentials and edges of a bulk crystal in our DFT code, 2 runs (8 to 28 atoms): 5 to 10 s each on 16 vCPUs (AMD EPYC).", "HSE06 band edges of a bulk crystal in our DFT code (28 atoms): 8 s on 60 vCPUs (AMD EPYC).", "HSE06 band edges of a bulk crystal in our DFT code (8 atoms): 17 s on 16 vCPUs (AMD EPYC).", "r²SCAN+rVV10 relaxation of a slab in our DFT code, 7 runs (48 to 160 atoms): 91 to 901 s each on 16 vCPUs (AMD EPYC, Intel Xeon).", "r²SCAN+rVV10 single point of a slab in our DFT code, 7 runs (48 to 160 atoms): 36 to 270 s each on 16 vCPUs (AMD EPYC)."]}